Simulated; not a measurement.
{"series": "Diffusion of the host's own atoms along interfaces of Cu (fcc)", "what_changes": "the liner or cap", "about": "These values are gathered from the members' own records, and the series may have further members that aren't given here. A pair of members is compared in the methods that have both. The methods disagree on it if two put it in opposite orders, each by more than any stated margin, and it's otherwise too close to tell if one is within that margin. Signs are counted likewise. A percentage is null where the mean size is within the margin. Agreement between methods doesn't show that they're right.", "quantities": [{"quantity": "activation energy in the easiest direction, in eV", "methods_and_checks": [{"for": ["coherent interface of Cu(001) with fcc Co(001)", "coherent interface of Cu(111) with Ni(111)", "coherent interface of Cu(111) with hcp Co(0001)"], "about": "Each activation energy counts from the lowest state in its own cell, so an interface that binds the mover can have a higher one than the crystal and still carry more. H, B, C, N and O were made to travel only as interstitials. Guests weren't tried inside the liner or cap. This sort missed its lab check, of activation energies along wires' interfaces. Differences between liners or caps were off by 0.39 eV, or 128% of their measured size. Real liners and caps are often amorphous, and ours are crystals."}, {"for": ["coherent interface of Cu(111) with two sheets of h-BN", "coincidence interface of Cu(111) with two sheets of 2H-MoS2", "coincidence interface of Cu(111) with two sheets of graphene"], "about": "r²SCAN+rVV10 forms and saddles in the DFT code, from a learned potential's search, with the other methods as single points on those structures, scaled to their own lattices. They're at 0 K, with one defect in a small periodic cell. Each activation energy counts from the lowest state in its own cell, so an interface that binds the mover can have a higher one than the crystal and still carry more. H, B, C, N and O were made to travel only as interstitials. Guests weren't tried inside the liner or cap. This sort missed its lab check, of activation energies along wires' interfaces. Differences between liners or caps were off by 0.39 eV, or 128% of their measured size. Real liners and caps are often amorphous, and ours are crystals."}, {"for": ["coincidence interface of Cu(001) with TiN(001)", "coincidence interface of Cu(111) with Al-terminated wurtzite AlN(0001)", "coincidence interface of Cu(111) with Al-terminated α-Al2O3(0001)", "coincidence interface of Cu(111) with C-terminated 3C-SiC(-1-1-1)", "coincidence interface of Cu(111) with Mo(110)", "coincidence interface of Cu(111) with N-terminated TiN(111)", "coincidence interface of Cu(111) with N-terminated wurtzite AlN(000-1)", "coincidence interface of Cu(111) with O-terminated α-Al2O3(0001)", "coincidence interface of Cu(111) with O-terminated α-quartz SiO2(0001)", "coincidence interface of Cu(111) with Si-terminated 3C-SiC(111)", "coincidence interface of Cu(111) with Ta-terminated trigonal Ta2N(0001)", "coincidence interface of Cu(111) with Ti(0001)", "coincidence interface of Cu(111) with Ti-terminated TiN(111)", "coincidence interface of Cu(111) with W(110)", "coincidence interface of Cu(111) with bcc Ta(110)"], "about": "r²SCAN forms and saddles in the DFT code, from a learned potential's search, with the other methods as single points on those structures, scaled to their own lattices. They're at 0 K, with one defect in a small periodic cell. Each activation energy counts from the lowest state in its own cell, so an interface that binds the mover can have a higher one than the crystal and still carry more. H, B, C, N and O were made to travel only as interstitials. Guests weren't tried inside the liner or cap. This sort missed its lab check, of activation energies along wires' interfaces. Differences between liners or caps were off by 0.39 eV, or 128% of their measured size. Real liners and caps are often amorphous, and ours are crystals."}], "members": [{"member": "coherent interface of Cu(001) with fcc Co(001)"}, {"member": "coherent interface of Cu(111) with Ni(111)"}, {"member": "coherent interface of Cu(111) with hcp Co(0001)"}, {"member": "coherent interface of Cu(111) with two sheets of h-BN", "r²SCAN+rVV10": 1.46, "rev-vdW-DF2": 1.32, "RPBE+D4": 1.65}, {"member": "coincidence interface of Cu(001) with TiN(001)", "r²SCAN": 0.72, "PBEsol": 0.71, "RPBE": 0.71}, {"member": "coincidence interface of Cu(111) with Al-terminated wurtzite AlN(0001)", "note": "For the Cu interstitial, at the interface: at its highest point in either direction the two sides have sheared by 0.4 Å, which one defect couldn't do to a wide interface, so that barrier may depend on the cell's width.", "r²SCAN": 1.82, "PBEsol": 1.93, "RPBE": 1.61}, {"member": "coincidence interface of Cu(111) with Al-terminated α-Al2O3(0001)", "note": "For the Cu interstitial, at the interface: the host can rebuild around it into a structure that is 0.49 eV lower in r²SCAN, at the relaxations' settings. That was set aside, so its forms here are only metastable, and a route through rebuilt ones might have a lower top. ", "r²SCAN": 1.17, "PBEsol": 1.26, "RPBE": 0.9}, {"member": "coincidence interface of Cu(111) with C-terminated 3C-SiC(-1-1-1)", "r²SCAN": 1.13, "PBEsol": 1.29, "RPBE": 0.97}, {"member": "coincidence interface of Cu(111) with Mo(110)", "r²SCAN": 1.55, "PBEsol": 1.66, "RPBE": 1.43}, {"member": "coincidence interface of Cu(111) with N-terminated TiN(111)", "note": "For the Cu interstitial, at the interface: in this narrow cell its displaced atoms can form a row that closes on its own image, which is no lone defect. Such forms were set aside, with the hops whose proposed paths pass them, though one such form lies 0.40 eV lower in r²SCAN, at the relaxations' settings. ", "r²SCAN": 0.77, "PBEsol": 1.02, "RPBE": 0.51}, {"member": "coincidence interface of Cu(111) with N-terminated wurtzite AlN(000-1)"}, {"member": "coincidence interface of Cu(111) with O-terminated α-Al2O3(0001)", "note": "For the Cu vacancy, at the interface: in r²SCAN, the cell without the defect is magnetic, which may be an artefact. For the Cu vacancy, at the interface: the final single point at its lowest form is magnetic, which lowers it by 0.09 eV in r²SCAN, and it wasn't relaxed in that state. For the Cu vacancy, at the interface: the final single point at its highest point along [-101] is magnetic, which lowers it by 0.13 eV in r²SCAN, and it wasn't relaxed in that state. For the Cu interstitial, at the interface: in r²SCAN, the cell without the defect is magnetic, which may be an artefact. For the Cu interstitial, at the interface: the final single point at its lowest form is magnetic, which lowers it by 0.06 eV in r²SCAN, and it wasn't relaxed in that state. This cell has three times the area of our usual one for this interface, in which a defect can join its own image, so other movers' values in that one aren't strictly comparable.", "r²SCAN": 1.13, "PBEsol": 1.19, "RPBE": 0.9}, {"member": "coincidence interface of Cu(111) with O-terminated α-quartz SiO2(0001)", "note": "For the Cu interstitial, at the interface: its highest hop along [-101] moves 8 atoms at once, by 8.9 Å in all, in a cell only 8.8 Å wide, so its barrier may depend on that width.", "r²SCAN": 0.97, "PBEsol": 0.99, "RPBE": 0.98}, {"member": "coincidence interface of Cu(111) with Si-terminated 3C-SiC(111)", "note": "For the Cu interstitial, at the interface: at its highest point in either direction the two sides have sheared by 0.4 Å, which one defect couldn't do to a wide interface, so that barrier may depend on the cell's width.", "r²SCAN": 1.6, "PBEsol": 1.77, "RPBE": 1.41}, {"member": "coincidence interface of Cu(111) with Ta-terminated trigonal Ta2N(0001)", "note": "This cell has three times the area of our usual one for this interface, in which a defect can join its own image, so other movers' values in that one aren't strictly comparable.", "r²SCAN": 1.44, "PBEsol": 1.5, "RPBE": 1.29}, {"member": "coincidence interface of Cu(111) with Ti(0001)", "note": "For the Cu vacancy, at the interface: the host can rebuild around it into a structure that is 0.46 eV lower in r²SCAN, at the relaxations' settings. That was set aside, so its forms here are only metastable, and a route through rebuilt ones might have a lower top. For the Cu interstitial, at the interface: in this narrow cell its displaced atoms can form a row that closes on its own image, which is no lone defect. Such forms were set aside, with the hops whose proposed paths pass them, though one such form lies 0.63 eV lower in r²SCAN, at the relaxations' settings. ", "r²SCAN": 1.39, "PBEsol": 1.47, "RPBE": 1.18}, {"member": "coincidence interface of Cu(111) with Ti-terminated TiN(111)", "note": "This cell has three times the area of our usual one for this interface, in which a defect can join its own image, so other movers' values in that one aren't strictly comparable.", "r²SCAN": 1.44, "PBEsol": 1.53, "RPBE": 1.27}, {"member": "coincidence interface of Cu(111) with W(110)", "r²SCAN": 1.72, "PBEsol": 1.83, "RPBE": 1.53}, {"member": "coincidence interface of Cu(111) with bcc Ta(110)", "r²SCAN": 1.18, "PBEsol": 1.26, "RPBE": 1.05}, {"member": "coincidence interface of Cu(111) with two sheets of 2H-MoS2", "r²SCAN+rVV10": 1.19, "rev-vdW-DF2": 1.14, "RPBE+D4": 1.52}, {"member": "coincidence interface of Cu(111) with two sheets of graphene", "note": "For the Cu interstitial, at the interface: in RPBE+D4, the program warns that its dispersion energy at its lowest form may not compare with other structures'. For the Cu interstitial, at the interface: in RPBE+D4, the program warns that its dispersion energy at its highest point along [-101] may not compare with other structures'.", "r²SCAN+rVV10": 1.03, "rev-vdW-DF2": 0.93, "RPBE+D4": 1.41}]}, {"quantity": "activation energy in the easiest direction less the perfect crystal's, in eV", "methods_and_checks": [{"for": ["coherent interface of Cu(001) with fcc Co(001)", "coherent interface of Cu(111) with Ni(111)", "coherent interface of Cu(111) with hcp Co(0001)"], "about": "Each activation energy counts from the lowest state in its own cell, so an interface that binds the mover can have a higher one than the crystal and still carry more. H, B, C, N and O were made to travel only as interstitials. Guests weren't tried inside the liner or cap. This sort missed its lab check, of activation energies along wires' interfaces. Differences between liners or caps were off by 0.39 eV, or 128% of their measured size. Real liners and caps are often amorphous, and ours are crystals."}, {"for": ["coherent interface of Cu(111) with two sheets of h-BN", "coincidence interface of Cu(111) with two sheets of 2H-MoS2", "coincidence interface of Cu(111) with two sheets of graphene"], "about": "r²SCAN+rVV10 forms and saddles in the DFT code, from a learned potential's search, with the other methods as single points on those structures, scaled to their own lattices. They're at 0 K, with one defect in a small periodic cell. Each activation energy counts from the lowest state in its own cell, so an interface that binds the mover can have a higher one than the crystal and still carry more. H, B, C, N and O were made to travel only as interstitials. Guests weren't tried inside the liner or cap. This sort missed its lab check, of activation energies along wires' interfaces. Differences between liners or caps were off by 0.39 eV, or 128% of their measured size. Real liners and caps are often amorphous, and ours are crystals."}, {"for": ["coincidence interface of Cu(001) with TiN(001)", "coincidence interface of Cu(111) with Al-terminated wurtzite AlN(0001)", "coincidence interface of Cu(111) with Al-terminated α-Al2O3(0001)", "coincidence interface of Cu(111) with C-terminated 3C-SiC(-1-1-1)", "coincidence interface of Cu(111) with Mo(110)", "coincidence interface of Cu(111) with N-terminated TiN(111)", "coincidence interface of Cu(111) with N-terminated wurtzite AlN(000-1)", "coincidence interface of Cu(111) with O-terminated α-Al2O3(0001)", "coincidence interface of Cu(111) with O-terminated α-quartz SiO2(0001)", "coincidence interface of Cu(111) with Si-terminated 3C-SiC(111)", "coincidence interface of Cu(111) with Ta-terminated trigonal Ta2N(0001)", "coincidence interface of Cu(111) with Ti(0001)", "coincidence interface of Cu(111) with Ti-terminated TiN(111)", "coincidence interface of Cu(111) with W(110)", "coincidence interface of Cu(111) with bcc Ta(110)"], "about": "r²SCAN forms and saddles in the DFT code, from a learned potential's search, with the other methods as single points on those structures, scaled to their own lattices. They're at 0 K, with one defect in a small periodic cell. Each activation energy counts from the lowest state in its own cell, so an interface that binds the mover can have a higher one than the crystal and still carry more. H, B, C, N and O were made to travel only as interstitials. Guests weren't tried inside the liner or cap. This sort missed its lab check, of activation energies along wires' interfaces. Differences between liners or caps were off by 0.39 eV, or 128% of their measured size. Real liners and caps are often amorphous, and ours are crystals."}], "members": [{"member": "coherent interface of Cu(001) with fcc Co(001)"}, {"member": "coherent interface of Cu(111) with Ni(111)"}, {"member": "coherent interface of Cu(111) with hcp Co(0001)"}, {"member": "coherent interface of Cu(111) with two sheets of h-BN", "r²SCAN+rVV10": -0.62, "rev-vdW-DF2": -0.52, "RPBE+D4": -0.87}, {"member": "coincidence interface of Cu(001) with TiN(001)", "r²SCAN": -1.24, "PBEsol": -1.36, "RPBE": -0.99}, {"member": "coincidence interface of Cu(111) with Al-terminated wurtzite AlN(0001)", "note": "For the Cu interstitial, at the interface: at its highest point in either direction the two sides have sheared by 0.4 Å, which one defect couldn't do to a wide interface, so that barrier may depend on the cell's width.", "r²SCAN": -0.14, "PBEsol": -0.14, "RPBE": -0.09}, {"member": "coincidence interface of Cu(111) with Al-terminated α-Al2O3(0001)", "note": "For the Cu interstitial, at the interface: the host can rebuild around it into a structure that is 0.49 eV lower in r²SCAN, at the relaxations' settings. That was set aside, so its forms here are only metastable, and a route through rebuilt ones might have a lower top. ", "r²SCAN": -0.79, "PBEsol": -0.81, "RPBE": -0.79}, {"member": "coincidence interface of Cu(111) with C-terminated 3C-SiC(-1-1-1)", "r²SCAN": -0.84, "PBEsol": -0.78, "RPBE": -0.72}, {"member": "coincidence interface of Cu(111) with Mo(110)", "r²SCAN": -0.41, "PBEsol": -0.41, "RPBE": -0.26}, {"member": "coincidence interface of Cu(111) with N-terminated TiN(111)", "note": "For the Cu interstitial, at the interface: in this narrow cell its displaced atoms can form a row that closes on its own image, which is no lone defect. Such forms were set aside, with the hops whose proposed paths pass them, though one such form lies 0.40 eV lower in r²SCAN, at the relaxations' settings. ", "r²SCAN": -1.19, "PBEsol": -1.05, "RPBE": -1.18}, {"member": "coincidence interface of Cu(111) with N-terminated wurtzite AlN(000-1)", "r²SCAN": -1.43, "PBEsol": -1.63, "RPBE": -1.14}, {"member": "coincidence interface of Cu(111) with O-terminated α-Al2O3(0001)", "note": "For the Cu vacancy, at the interface: in r²SCAN, the cell without the defect is magnetic, which may be an artefact. For the Cu vacancy, at the interface: the final single point at its lowest form is magnetic, which lowers it by 0.09 eV in r²SCAN, and it wasn't relaxed in that state. For the Cu vacancy, at the interface: the final single point at its highest point along [-101] is magnetic, which lowers it by 0.13 eV in r²SCAN, and it wasn't relaxed in that state. For the Cu interstitial, at the interface: in r²SCAN, the cell without the defect is magnetic, which may be an artefact. For the Cu interstitial, at the interface: the final single point at its lowest form is magnetic, which lowers it by 0.06 eV in r²SCAN, and it wasn't relaxed in that state. This cell has three times the area of our usual one for this interface, in which a defect can join its own image, so other movers' values in that one aren't strictly comparable.", "r²SCAN": -0.83, "PBEsol": -0.88, "RPBE": -0.79}, {"member": "coincidence interface of Cu(111) with O-terminated α-quartz SiO2(0001)", "note": "For the Cu interstitial, at the interface: its highest hop along [-101] moves 8 atoms at once, by 8.9 Å in all, in a cell only 8.8 Å wide, so its barrier may depend on that width.", "r²SCAN": -0.99, "PBEsol": -1.08, "RPBE": -0.72}, {"member": "coincidence interface of Cu(111) with Si-terminated 3C-SiC(111)", "note": "For the Cu interstitial, at the interface: at its highest point in either direction the two sides have sheared by 0.4 Å, which one defect couldn't do to a wide interface, so that barrier may depend on the cell's width.", "r²SCAN": -0.36, "PBEsol": -0.3, "RPBE": -0.28}, {"member": "coincidence interface of Cu(111) with Ta-terminated trigonal Ta2N(0001)", "note": "This cell has three times the area of our usual one for this interface, in which a defect can join its own image, so other movers' values in that one aren't strictly comparable.", "PBEsol": -0.57, "RPBE": -0.41}, {"member": "coincidence interface of Cu(111) with Ti(0001)", "note": "For the Cu vacancy, at the interface: the host can rebuild around it into a structure that is 0.46 eV lower in r²SCAN, at the relaxations' settings. That was set aside, so its forms here are only metastable, and a route through rebuilt ones might have a lower top. For the Cu interstitial, at the interface: in this narrow cell its displaced atoms can form a row that closes on its own image, which is no lone defect. Such forms were set aside, with the hops whose proposed paths pass them, though one such form lies 0.63 eV lower in r²SCAN, at the relaxations' settings. ", "r²SCAN": -0.57, "PBEsol": -0.6, "RPBE": -0.51}, {"member": "coincidence interface of Cu(111) with Ti-terminated TiN(111)", "note": "This cell has three times the area of our usual one for this interface, in which a defect can join its own image, so other movers' values in that one aren't strictly comparable.", "r²SCAN": -0.52, "PBEsol": -0.54, "RPBE": -0.42}, {"member": "coincidence interface of Cu(111) with W(110)", "r²SCAN": -0.24, "PBEsol": -0.24, "RPBE": -0.16}, {"member": "coincidence interface of Cu(111) with bcc Ta(110)", "r²SCAN": -0.78, "PBEsol": -0.81, "RPBE": -0.65}, {"member": "coincidence interface of Cu(111) with two sheets of 2H-MoS2", "r²SCAN+rVV10": -0.9, "rev-vdW-DF2": -0.7, "RPBE+D4": -1.0}, {"member": "coincidence interface of Cu(111) with two sheets of graphene", "note": "For the Cu interstitial, at the interface: in RPBE+D4, the program warns that its dispersion energy at its lowest form may not compare with other structures'. For the Cu interstitial, at the interface: in RPBE+D4, the program warns that its dispersion energy at its highest point along [-101] may not compare with other structures'.", "r²SCAN+rVV10": -1.06, "rev-vdW-DF2": -0.91, "RPBE+D4": -1.11}]}]}